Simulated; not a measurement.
{"title": "Ordered monolayers of R–NH₂ (R = octyl) on bare β-Ga₂O₃(010), rebuilt into ridges", "method": "Plane-wave PAW DFT in VASP 6.6.1, at 0 K with no vibrations. rev-vdW-DF2 relaxed the structures, and r²SCAN+rVV10, optB88-vdW and BEEF-vdW are single points on those. The three vdW-DFs use VASP's recommended PAW datasets at 500 eV, and r²SCAN+rVV10 harder ones at 600 eV. The single points have real-space projectors, a dipole correction and on a metal a finer mesh of k-points than the relaxations. Smearing is Gaussian, of 0.15 eV on a metal and otherwise 0.03, and energies are extrapolated to none. At each density, rigid molecules with extended chains were packed from random starts, the learned potential PET-MAD-S with D3 relaxed and varied the best of those, and DFT relaxed the lowest few. The free molecule is the lowest of up to four conformers, with its chain extended. A second search on the potential began from the lowest arrangements of the heads and their protons that it had found with ethyl tails.", "known_errors": "This kind of calculation missed our marks against measured monolayers, each of which was compared at its measured density, or else at the one with the lowest energy per molecule. For 33 layers the change of work function was off by 0.5 to 0.6 eV (69 to 87%, by the functional), mostly too negative, which is about as poor as guessing one value. Only 8 of those were measured from a clean face, and there rev-vdW-DF2 was off by 0.4 eV (56%). The tilts of 22 were off by 23° (109%), mostly too large. The thicknesses of 13 were off by 18%, and the densities of 18 by 19%, both mostly too small. The energies are unchecked. A second, harder search of 55 random layers found a packing over 0.1 eV lower for 3 of them, by up to 0.3 eV (16%). It moved their changes of work function, which depend strongly on the packing, by about 0.14 eV (12%) on average, and by up to 1.6 eV. Finer k-points moved 16 layers' energies by at most 0.02 eV (0.3% on average). The layer is a perfect crystal with at most three molecules in its cell, on a perfect face. So small a cell can space the heads unevenly, which overstates a layer's crowding. A real layer has disordered chains, domains and pinholes, and may rebuild the face, as thiolates do on Cu, Ag and Au by binding adatoms. The search started from the stated form of the head, with acidic protons free to move, so another form may be lower. No barrier to forming the layer, or to its falling apart, was calculated. The energies leave out the entropy that a gas loses on binding, and any solvent, so they don't by themselves say which density forms. ", "face": {"name": "bare β-Ga₂O₃(010), rebuilt into ridges", "made": "The slab was cut from the bulk crystal, with 6 planes, of which the lowest 2 are held. Its back is bare and relaxed. A wide search with a learned potential then found this form, in which a quarter of the top plane's Ga, each with two O, have moved on top of the rest, in rows, so that no Ga on that side has only three O. In rev-vdW-DF2, in our DFT code and a larger cell, it's 0.9 eV per nm² lower than the relaxed cut. It keeps the lattice constants of r²SCAN+rVV10, and was relaxed again in each layer's own cell.", "caveat": "A layer may bind the face as it was cut so much more strongly as to undo this form, which the search didn't try."}, "molecule": {"formula": "C₈H₁₉N", "smiles": "NCCCCCCCC", "R": "octyl"}, "equation": "R–NH₂ → RNH₂*", "notation": "* marks what is on the face, and a negative energy is downhill from the clean face and the gas. A tilt is from the face's normal, and the thickness runs from the clean face's highest atom to each molecule's highest, both other than H, and is averaged over the cell's molecules. The change of work function is that of the vacuum level over the face, against that under the slab. It leaves out band bending.", "layers": [{"molecules_per_nm²": 4.37, "area_per_molecule_Å²": 22.9, "molecules_in_the_cell": 3, "k_points": "2×3", "energy_of_the_equation_per_molecule_eV": {"rev-vdW-DF2": -1.75, "r²SCAN+rVV10": -1.91, "optB88-vdW": -2.08, "BEEF-vdW": -1.3}, "energy_per_area_in_rev-vdW-DF2_eV_per_nm²": -7.6, "change_of_work_function_eV": {"rev-vdW-DF2": -2.88, "r²SCAN+rVV10": -2.92, "optB88-vdW": -2.89, "BEEF-vdW": -2.88}, "tilt_of_each_tail_degrees": [35, 38, 34], "thickness_Å": 8.3, "gauche_bonds_within_the_cell's_tails": 0, "each_molecule's_bonds_to_the_face_Å": ["N–Ga 2.13", "N–Ga 2.20", "N–Ga 2.11"], "packings_relaxed_with_the_potential": 240, "DFT's_other_packings_above_it_eV_per_molecule": [0.02, 0.03]}, {"molecules_per_nm²": 2.91, "area_per_molecule_Å²": 34.4, "molecules_in_the_cell": 2, "k_points": "2×3", "energy_of_the_equation_per_molecule_eV": {"rev-vdW-DF2": -2.0, "r²SCAN+rVV10": -2.2, "optB88-vdW": -2.33, "BEEF-vdW": -1.58}, "energy_per_area_in_rev-vdW-DF2_eV_per_nm²": -5.8, "change_of_work_function_eV": {"rev-vdW-DF2": -2.18, "r²SCAN+rVV10": -2.22, "optB88-vdW": -2.19, "BEEF-vdW": -2.19}, "tilt_of_each_tail_degrees": [60, 58], "thickness_Å": 5.8, "gauche_bonds_within_the_cell's_tails": 0, "each_molecule's_bonds_to_the_face_Å": ["N–Ga 2.12", "N–Ga 2.07"], "packings_relaxed_with_the_potential": 240, "DFT's_other_packings_above_it_eV_per_molecule": [0.02, 0.05]}, {"molecules_per_nm²": 1.46, "area_per_molecule_Å²": 68.7, "molecules_in_the_cell": 1, "k_points": "2×3", "energy_of_the_equation_per_molecule_eV": {"rev-vdW-DF2": -2.43, "r²SCAN+rVV10": -2.74, "optB88-vdW": -2.76, "BEEF-vdW": -1.94}, "energy_per_area_in_rev-vdW-DF2_eV_per_nm²": -3.5, "change_of_work_function_eV": {"rev-vdW-DF2": -1.76, "r²SCAN+rVV10": -1.79, "optB88-vdW": -1.78, "BEEF-vdW": -1.76}, "tilt_of_each_tail_degrees": [83], "thickness_Å": 2.5, "gauche_bonds_within_the_cell's_tails": 1, "each_molecule's_bonds_to_the_face_Å": ["N–Ga 2.06"], "packings_relaxed_with_the_potential": 234, "DFT's_other_packings_above_it_eV_per_molecule": [0.04, 0.11]}], "between_the_densities": {"molecules_per_nm²_with_the_lowest_energy_per_molecule": {"rev-vdW-DF2": 1.46, "r²SCAN+rVV10": 1.46, "optB88-vdW": 1.46, "BEEF-vdW": 1.46}, "one_density_is_within_0.05_eV_of_the_lowest_in_every_method": true, "energy_of_each_added_molecule_eV": {"from 1.46 to 2.91 per nm²": {"rev-vdW-DF2": -1.6, "r²SCAN+rVV10": -1.7, "optB88-vdW": -1.9, "BEEF-vdW": -1.2}, "from 2.91 to 4.37 per nm²": {"rev-vdW-DF2": -1.2, "r²SCAN+rVV10": -1.3, "optB88-vdW": -1.6, "BEEF-vdW": -0.7}}, "note": "An added molecule's energy is a small difference between two layers, which magnifies their errors several times."}, "structure_of_one_layer": {"molecules_per_nm²": 4.37, "cell_Å": [[2.884, 11.854, 0.0], [-5.797, 0.0, 0.0], [0.0, 0.0, 42.0]], "atoms_Å": ["Ga -2.88 7.38 1.37 held", "Ga -0.05 4.48 1.37 held", "Ga 1.46 10.06 1.40 held", "Ga -4.38 1.80 1.40 held", "O -1.26 7.88 1.00 held", "O -1.66 3.98 1.00 held", "O 1.37 8.22 1.04 held", "O -4.30 3.64 1.04 held", "O -4.34 0.07 1.01 held", "O 1.42 11.79 1.01 held", "Ga -1.46 0.98 2.49 held", "Ga -1.47 10.88 2.49 held", "Ga -2.79 4.06 2.47 held", "Ga -0.13 7.80 2.47 held", "O 0.07 2.01 2.72 held", "O -2.99 9.85 2.72 held", "O -2.98 2.07 2.68 held", "O 0.05 9.79 2.68 held", "O 0.10 5.85 2.57 held", "O -3.03 6.01 2.57 held", "Ga -2.93 6.94 4.22", "Ga 0.00 4.92 4.22", "Ga 1.53 9.96 4.22", "Ga -4.46 1.91 4.22", "O -1.29 7.78 4.12", "O -1.63 4.08 4.12", "O 1.29 7.97 4.16", "O -4.22 3.89 4.16", "O -1.43 11.83 4.14", "O -1.49 0.03 4.15", "Ga -1.46 1.03 5.74", "Ga -1.47 10.81 5.70", "Ga -2.76 4.07 5.71", "Ga -0.15 7.79 5.71", "O 0.12 1.97 5.73", "O -3.03 2.06 5.66", "O 0.11 9.80 5.67", "O 0.04 5.88 5.78", "O -2.95 5.98 5.78", "Ga -2.84 7.00 7.35", "Ga -0.04 4.86 7.35", "Ga 1.47 9.98 7.12", "Ga -4.37 1.89 7.11", "O -1.28 8.01 7.27", "O -1.60 3.85 7.26", "O -1.54 11.80 7.27", "Ga -2.85 3.75 8.89", "Ga -3.05 -0.08 8.58", "Ga -1.44 5.92 9.89", "Ga 0.05 8.04 8.87", "O -4.27 3.81 7.30", "O 0.09 6.02 8.77", "O -2.95 5.84 8.76", "O 1.39 8.04 7.29", "O -3.04 9.87 5.71", "O -1.54 0.04 7.30", "O -3.32 1.82 8.73", "O -1.54 4.11 10.23", "O 0.50 9.99 8.77", "O -1.29 7.75 10.24", "N -4.43 4.04 10.29", "C -4.17 4.04 11.74", "C -5.35 4.64 12.52", "C -5.17 4.74 14.03", "C -6.48 5.20 14.68", "C -6.42 5.39 16.20", "C -7.79 5.76 16.78", "C -7.78 6.00 18.29", "C -9.18 6.29 18.84", "H -5.34 3.57 10.12", "H -4.65 5.00 9.96", "H -3.23 4.59 11.93", "H -3.98 3.00 12.07", "H -5.55 5.66 12.12", "H -6.26 4.06 12.28", "H -4.35 5.45 14.28", "H -4.87 3.76 14.44", "H -6.81 6.14 14.21", "H -7.27 4.45 14.45", "H -6.05 4.47 16.68", "H -5.68 6.18 16.45", "H -8.51 4.95 16.54", "H -8.18 6.66 16.27", "H -7.10 6.83 18.53", "H -7.36 5.11 18.80", "H -9.86 5.43 18.67", "H -9.63 7.16 18.34", "H -9.17 6.49 19.92", "N 1.61 7.96 10.42", "C 1.53 8.92 11.55", "C 0.61 8.44 12.67", "C 0.28 9.53 13.69", "C -0.73 9.05 14.75", "C -1.21 10.15 15.69", "C -2.25 9.67 16.70", "C -2.76 10.78 17.63", "C -3.85 10.31 18.59", "H 1.52 7.00 10.78", "H 2.59 7.99 10.06", "H 1.18 9.87 11.14", "H 2.56 9.08 11.95", "H -0.32 8.08 12.20", "H 1.08 7.58 13.19", "H -0.15 10.40 13.17", "H 1.20 9.89 14.19", "H -1.60 8.61 14.23", "H -0.28 8.23 15.34", "H -0.34 10.59 16.23", "H -1.64 10.98 15.09", "H -1.82 8.85 17.31", "H -3.11 9.23 16.16", "H -3.14 11.61 17.01", "H -1.91 11.19 18.20", "H -3.47 9.52 19.26", "H -4.71 9.89 18.04", "H -4.22 11.13 19.22", "N -4.09 -0.46 10.38", "C -5.36 0.26 10.68", "C -5.58 0.36 12.19", "C -6.88 1.03 12.62", "C -6.92 1.21 14.14", "C -8.26 1.69 14.70", "C -8.24 1.81 16.22", "C -9.58 2.22 16.84", "C -9.54 2.29 18.36", "H -3.40 -0.25 11.11", "H -4.22 -1.49 10.41", "H -6.17 -0.29 10.17", "H -5.29 1.26 10.23", "H -5.52 -0.65 12.63", "H -4.73 0.93 12.62", "H -7.73 0.39 12.31", "H -7.01 2.00 12.10", "H -6.67 0.24 14.61", "H -6.12 1.91 14.44", "H -8.52 2.67 14.25", "H -9.06 0.99 14.40", "H -7.45 2.52 16.53", "H -7.94 0.83 16.65", "H -10.36 1.52 16.51", "H -9.87 3.21 16.43", "H -8.78 3.02 18.71", "H -9.27 1.31 18.79", "H -10.51 2.58 18.78"]}, "run_times": ["rev-vdW-DF2 relaxation of a molecule in VASP, with the learned potential PET-MAD-S choosing the steps, 2 runs (28 atoms): 209 to 240 s each on 32 vCPUs (AMD EPYC, Intel Xeon).", "single points of a molecule in VASP, in rev-vdW-DF2, optB88-vdW, BEEF-vdW (28 atoms): 288 s on 32 vCPUs (AMD EPYC).", "single points of a molecule in VASP, in r²SCAN+rVV10 (28 atoms): 267 s on 32 vCPUs (AMD EPYC).", "search over packings with the learned potential PET-MAD-S and D3, 36 runs (80 to 144 atoms): 244 to 687 s each on 32 vCPUs (AMD EPYC, Intel Xeon).", "rev-vdW-DF2 relaxation in VASP, with the learned potential PET-MAD-S choosing the steps, 13 runs (60 to 144 atoms): 400 to 1,995 s each on 32 vCPUs (AMD EPYC, Intel Xeon).", "single points in VASP, in rev-vdW-DF2, optB88-vdW, BEEF-vdW, 4 runs (60 to 144 atoms): 980 to 1,764 s each on 32 vCPUs (AMD EPYC, Intel Xeon).", "single points in VASP, in r²SCAN+rVV10, 4 runs (60 to 144 atoms): 1,988 to 4,276 s each on 32 vCPUs (AMD EPYC, Intel Xeon).", "single points in VASP, in rev-vdW-DF2, with spin, 3 runs (88 to 144 atoms): 675 to 1,186 s each on 32 vCPUs (AMD EPYC).", "search over packings with the learned potential PET-MAD-S and D3, 18 runs (70 to 88 atoms): 239 to 519 s each on 16 vCPUs (AMD EPYC, Intel Xeon)."]}